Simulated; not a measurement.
{"material": "R-3m Bi₂Te₃(0001) on P6₃/mmc WS₂(0001)", "family": "junctions of semiconductors and insulators", "design": {"substrate": "WS2", "film": "Bi2Te3", "fit": 1}, "method": "One abrupt interface between two stoichiometric slabs in vacuum, at 0 K, with the film strained to the substrate. Indices are on the axes of each space group's standard setting. Each crystal was relaxed beforehand in r²SCAN+rVV10 in VASP. The learned potential PET-MAD ranked its faces and endings, and with D3 chose the arrangement, and but for magnetic metals and some other magnets set the film's thinning and inner displacements and each slab's far face, which DFT holds as they are. r²SCAN+rVV10 in our DFT code (PAW, 480 eV, dipole correction) relaxed up to 6 Å on each side of the interface, and the same atoms of each slab alone, for up to three pairs of endings. The values are those of the pair with the highest work of separation less the cost of its two cuts, which is the potential's less what the bare slabs gain in DFT. Band edges are those of the unstrained bulk crystals in HSE06, plus any spin–orbit shift, lined up by the atoms' potentials in each slab's middle, and followed to the interface along any field there. The spin–orbit shifts of Bi₂Te₃ are HSE06's own, on that build. They're how far the whole zone's edges move, against the mean potential, when the coupling is turned on. The spin–orbit shifts of WS₂ are from r²SCAN in VASP.", "check_against_measurements": {"summary": "The valence offsets were compared with published measurements on 103 pairs, whatever face was measured, and the conduction offsets on 40, many of them derived from measured gaps. They were 0.91 and 0.93 eV off (root mean square). Half of the valence offsets were within 0.38 eV, but 19 missed by over 1 eV, and the worst by 3.9 eV. Sorted afterwards, those with a face that is said to be made neutral by a partly filled plane, or with a warning of a field, did no better than predicting no change, and those with a gap of over 6 eV were about 1.2 eV off. The work and the dipole are unchecked. About a fifth of the library was added after this comparison: most of its magnets, ordered alloys and semimetals, every crystal of over 24 atoms, and those with Pr, Nd or a noble gas.", "properties": {"valence offset": {"bar": "missed, with a mean error in a change of 0.92 eV, against a bar of 0.35 and 1.76 for predicting no change", "least_change_taken_as_resolved": "0.95 eV"}, "conduction offset": {"bar": "missed, with a mean error in a change of 0.70 eV, against a bar of 0.35 and 1.42 for predicting no change", "least_change_taken_as_resolved": "0.95 eV"}}}, "known_limit": "Our DFT code often warns that a k-mesh, which is shifted off Γ, lacks the crystal's symmetry. For 107 bulk crystals with that warning, the HSE06 gaps were within 0.1 eV of VASP's. Its effect on the slabs is untested.", "warnings": ["Nothing tests how far the two crystals would react in time, or whether this interface could be grown. Other faces, endings or oxygen contents can give very different values."], "caution": "Some of these results are doubtful; see the notes after them.", "substrate": {"formula": "WS2", "space_group": "P6_3/mmc", "lattice_lengths_A": [3.167, 3.167, 12.419], "face": "(0001)", "cells_in_the_ending": 1, "outer_planes_before_relaxing": "S, W at 1.6 Å", "on_the_relaxed_bare_face": "each element's outermost atom lies at a depth of 0.0 Å for S and 1.6 Å for W", "hse06_gap_eV": 1.5, "r2scan_rvv10_gap_without_spin_orbit_coupling_eV": 1.11, "spin_orbit_coupling_included": true, "bare_ionisation_energy_eV": 5.46, "bare_electron_affinity_eV": 3.96}, "film": {"formula": "Bi2Te3", "space_group": "R-3m", "lattice_lengths_A": [4.393, 4.393, 31.582], "face": "(0001)", "cells_in_the_ending": 1, "outer_planes_before_relaxing": "Te, Bi at 1.7 Å", "on_the_relaxed_bare_face": "each element's outermost atom lies at a depth of 0.0 Å for Te and 1.8 Å for Bi", "note": "The lattice lengths are the unstrained crystal's, and the bare levels the strained film's.", "hse06_gap_eV": 0.08, "r2scan_rvv10_gap_without_spin_orbit_coupling_eV": 0.72, "spin_orbit_coupling_included": true, "bare_ionisation_energy_eV": 5.15, "bare_electron_affinity_eV": 5.06}, "fit": "4 cells of Bi₂Te₃(0001) on 7 of WS₂(0001), with [11-20] along [5-4-10], in 60.8 Å² and 144 atoms; the film is strained by −4.6% and −4.6% in the plane and +5.2% along its normal", "values": {"valence_offset_eV": 0.22, "conduction_offset_eV": -1.19, "work_of_separation_J_per_m2": 0.28, "shortest_distance_across_A": 3.49, "interface_dipole_eV": -0.08, "alignment": "straddling (type I), with the lower conduction edge in Bi₂Te₃ and the higher valence edge in Bi₂Te₃"}, "standard_errors": {}, "definitions": {"valence_offset_eV": "The film's valence edge less the substrate's.", "conduction_offset_eV": "The film's conduction edge less the substrate's.", "work_of_separation_J_per_m2": "The energy to part the interface into two relaxed slabs, with the film still strained.", "shortest_distance_across_A": "The shortest distance between an atom of the substrate and one of the film.", "interface_dipole_eV": "How far joining raises the film's levels against the substrate's, from where a common vacuum level puts them."}, "search": ["the learned potential PET-MAD, with D3's dispersion, relaxed 32 placings, and has a work of separation of 0.32 J/m² for this one", "WS₂ ends, before relaxing and in one cell of its face, in S, W at 1.6 Å", "Bi₂Te₃ ends, before relaxing and in one cell of its face, in Te, Bi at 1.7 Å"], "other_endings": [], "bonding": "shortest distance across 3.49 Å (Te–S, the film's atom first); contacts within 1.17 times their covalent radii and 0.7 Å of both atoms' shortest: none", "structure": {"cell_A": [[-1.584, 8.229, 0.0], [-6.335, -5.486, 0.0], [0.0, 0.0, 69.12]], "symbols": "S W S S W S S W S S W S S W S S W S S W S S W S S W S S W S S W S S W S S W S S W S S W S S W S S W S S W S S W S S W S S W S S W S S W S S W S S W S S W S S W S S W S Te Bi Te Bi Te Te Bi Te Bi Te Te Bi Te Bi Te Te Bi Te Bi Te Te Bi Te Bi Te Te Bi Te Bi Te Te Bi Te Bi Te Te Bi Te Bi Te Te Bi Te Bi Te Te Bi Te Bi Te Te Bi Te Bi Te Te Bi Te Bi Te", "substrate_atoms": 84, "positions_from_the_learned_potential_A": [[-3.17, -1.83, 7.0], [-4.75, -0.92, 8.56], [-3.17, -1.83, 10.12], [-4.75, -0.91, 13.17], [-3.17, -1.83, 14.74], [-4.75, -0.91, 16.3], [-3.17, -1.83, 19.38], [-4.75, -0.91, 20.95], [-3.17, -1.83, 22.51], [-4.75, -0.91, 25.56], [-3.16, -1.82, 27.11], [-4.74, -0.91, 28.68], [-4.75, 0.91, 7.0], [-6.34, 1.83, 8.56], [-4.75, 0.91, 10.12], [-6.33, 1.83, 13.17], [-4.75, 0.91, 14.74], [-6.33, 1.83, 16.3], [-4.75, 0.91, 19.38], [-6.33, 1.83, 20.95], [-4.75, 0.91, 22.51], [-6.33, 1.83, 25.55], [-4.74, 0.92, 27.12], [-6.32, 1.84, 28.68], [-1.58, 0.91, 7.0], [-3.17, 1.83, 8.56], [-1.58, 0.91, 10.12], [-3.17, 1.83, 13.17], [-1.58, 0.91, 14.74], [-3.17, 1.83, 16.3], [-1.58, 0.91, 19.38], [-3.17, 1.83, 20.95], [-1.58, 0.91, 22.51], [-3.16, 1.83, 25.55], [-1.58, 0.92, 27.12], [-3.16, 1.84, 28.68], [-3.17, 3.66, 7.0], [-4.75, 4.57, 8.56], [-3.17, 3.66, 10.12], [-4.75, 4.57, 13.17], [-3.17, 3.66, 14.74], [-4.75, 4.57, 16.3], [-3.17, 3.66, 19.38], [-4.75, 4.57, 20.95], [-3.17, 3.66, 22.51], [-4.74, 4.58, 25.55], [-3.16, 3.66, 27.11], [-4.74, 4.58, 28.66], [-6.33, 3.66, 7.0], [-6.34, -3.66, 8.56], [-6.33, 3.66, 10.12], [-6.33, -3.66, 13.17], [-6.33, 3.66, 14.74], [-6.33, -3.66, 16.3], [-6.33, 3.66, 19.38], [-6.33, -3.66, 20.95], [-6.33, 3.66, 22.51], [-6.33, -3.65, 25.56], [-6.33, 3.66, 27.11], [-6.32, -3.66, 28.68], [-6.33, -1.83, 7.0], [-1.58, 4.57, 8.56], [-6.33, -1.83, 10.12], [-1.58, 4.57, 13.17], [-6.33, -1.83, 14.74], [-1.58, 4.57, 16.3], [-6.33, -1.83, 19.38], [-1.58, 4.57, 20.95], [-6.33, -1.83, 22.51], [-1.57, 4.58, 25.56], [-6.33, -1.82, 27.12], [-1.58, 4.58, 28.68], [-1.58, 6.4, 7.0], [-1.58, -0.92, 8.56], [-1.58, 6.4, 10.12], [-1.58, -0.91, 13.17], [-1.58, 6.4, 14.74], [-1.58, -0.91, 16.3], [-1.58, 6.4, 19.38], [-1.58, -0.91, 20.95], [-1.58, 6.4, 22.51], [-1.57, -0.91, 25.56], [-1.58, 6.41, 27.12], [-1.58, -0.91, 28.68], [-5.46, 2.32, 62.12], [-3.09, 2.78, 60.31], [-4.68, 4.61, 58.16], [-5.47, 2.32, 56.03], [-3.1, 2.78, 54.22], [-4.68, 4.61, 51.05], [-2.3, 5.06, 49.23], [-3.1, 2.78, 47.1], [-4.68, 4.61, 44.96], [-2.3, 5.07, 43.15], [-3.1, 2.78, 39.98], [-4.68, 4.61, 38.16], [-5.47, 2.32, 36.04], [-3.09, 2.78, 33.89], [-4.68, 4.62, 32.09], [-4.67, -1.79, 62.12], [-2.3, -1.33, 60.31], [-3.88, 0.5, 58.16], [-4.68, -1.79, 56.03], [-2.3, -1.33, 54.22], [-3.89, 0.49, 51.05], [-1.51, 0.95, 49.23], [-2.3, -1.34, 47.1], [-3.89, 0.5, 44.96], [-1.51, 0.95, 43.15], [-2.31, -1.34, 39.98], [-3.89, 0.49, 38.16], [-4.69, -1.79, 36.04], [-2.3, -1.34, 33.89], [-3.88, 0.49, 32.07], [-2.3, 5.07, 62.12], [-6.26, 0.04, 60.31], [-1.51, 7.35, 58.16], [-2.3, 5.07, 56.03], [-6.26, 0.04, 54.22], [-1.51, 7.35, 51.05], [-5.47, 2.32, 49.23], [-6.26, 0.04, 47.1], [-1.51, 7.35, 44.96], [-5.47, 2.32, 43.15], [-6.26, 0.03, 39.98], [-1.51, 7.35, 38.16], [-2.3, 5.06, 36.04], [-6.27, 0.03, 33.86], [-1.53, 7.35, 32.08], [-1.51, 0.95, 62.12], [-5.46, -4.08, 60.31], [-0.72, 3.24, 58.16], [-1.51, 0.95, 56.03], [-5.47, -4.08, 54.22], [-0.72, 3.23, 51.05], [-4.68, -1.79, 49.23], [-5.47, -4.08, 47.1], [-0.72, 3.24, 44.96], [-4.68, -1.79, 43.15], [-5.47, -4.08, 39.98], [-0.72, 3.24, 38.16], [-1.51, 0.95, 36.04], [-5.47, -4.08, 33.88], [-0.72, 3.23, 32.07]], "relaxed_positions_A": [[-3.17, -1.83, 7.0], [-4.75, -0.92, 8.56], [-3.17, -1.83, 10.12], [-4.75, -0.91, 13.17], [-3.17, -1.83, 14.74], [-4.75, -0.91, 16.3], [-3.17, -1.83, 19.38], [-4.75, -0.91, 20.95], [-3.17, -1.83, 22.51], [-4.75, -0.91, 25.57], [-3.16, -1.82, 27.12], [-4.75, -0.92, 28.7], [-4.75, 0.91, 7.0], [-6.34, 1.83, 8.56], [-4.75, 0.91, 10.12], [-6.33, 1.83, 13.17], [-4.75, 0.91, 14.74], [-6.33, 1.83, 16.3], [-4.75, 0.91, 19.38], [-6.33, 1.83, 20.95], [-4.75, 0.91, 22.51], [-6.33, 1.83, 25.57], [-4.74, 0.92, 27.13], [-6.32, 1.83, 28.69], [-1.58, 0.91, 7.0], [-3.17, 1.83, 8.56], [-1.58, 0.91, 10.12], [-3.17, 1.83, 13.17], [-1.58, 0.91, 14.74], [-3.17, 1.83, 16.3], [-1.58, 0.91, 19.38], [-3.17, 1.83, 20.95], [-1.58, 0.91, 22.51], [-3.16, 1.83, 25.57], [-1.58, 0.92, 27.13], [-3.16, 1.84, 28.69], [-3.17, 3.66, 7.0], [-4.75, 4.57, 8.56], [-3.17, 3.66, 10.12], [-4.75, 4.57, 13.17], [-3.17, 3.66, 14.74], [-4.75, 4.57, 16.3], [-3.17, 3.66, 19.38], [-4.75, 4.57, 20.95], [-3.17, 3.66, 22.51], [-4.74, 4.58, 25.56], [-3.16, 3.66, 27.12], [-4.75, 4.58, 28.67], [-6.33, 3.66, 7.0], [-6.34, -3.66, 8.56], [-6.33, 3.66, 10.12], [-6.33, -3.66, 13.17], [-6.33, 3.66, 14.74], [-6.33, -3.66, 16.3], [-6.33, 3.66, 19.38], [-6.33, -3.66, 20.95], [-6.33, 3.66, 22.51], [-6.33, -3.65, 25.57], [-6.33, 3.66, 27.12], [-6.32, -3.66, 28.69], [-6.33, -1.83, 7.0], [-1.58, 4.57, 8.56], [-6.33, -1.83, 10.12], [-1.58, 4.57, 13.17], [-6.33, -1.83, 14.74], [-1.58, 4.57, 16.3], [-6.33, -1.83, 19.38], [-1.58, 4.57, 20.95], [-6.33, -1.83, 22.51], [-1.57, 4.58, 25.57], [-6.33, -1.83, 27.13], [-1.58, 4.58, 28.69], [-1.58, 6.4, 7.0], [-1.58, -0.92, 8.56], [-1.58, 6.4, 10.12], [-1.58, -0.91, 13.17], [-1.58, 6.4, 14.74], [-1.58, -0.91, 16.3], [-1.58, 6.4, 19.38], [-1.58, -0.91, 20.95], [-1.58, 6.4, 22.51], [-1.58, -0.91, 25.57], [-1.58, 6.41, 27.13], [-1.58, -0.91, 28.7], [-5.46, 2.33, 62.16], [-3.09, 2.79, 60.35], [-4.67, 4.62, 58.2], [-5.47, 2.33, 56.07], [-3.09, 2.79, 54.25], [-4.68, 4.62, 51.08], [-2.3, 5.07, 49.26], [-3.09, 2.79, 47.13], [-4.67, 4.62, 45.0], [-2.3, 5.08, 43.18], [-3.09, 2.79, 40.01], [-4.68, 4.62, 38.19], [-5.47, 2.32, 36.06], [-3.09, 2.78, 33.94], [-4.68, 4.6, 32.16], [-4.67, -1.78, 62.16], [-2.29, -1.32, 60.35], [-3.88, 0.51, 58.2], [-4.67, -1.78, 56.07], [-2.3, -1.32, 54.25], [-3.89, 0.5, 51.08], [-1.51, 0.96, 49.26], [-2.3, -1.33, 47.13], [-3.88, 0.51, 45.0], [-1.51, 0.96, 43.18], [-2.3, -1.33, 40.01], [-3.88, 0.5, 38.19], [-4.68, -1.79, 36.06], [-2.3, -1.33, 33.94], [-3.89, 0.49, 32.12], [-2.29, 5.08, 62.16], [-6.25, 0.05, 60.35], [-1.5, 7.36, 58.2], [-2.3, 5.08, 56.07], [-6.26, 0.05, 54.25], [-1.51, 7.36, 51.08], [-5.47, 2.33, 49.26], [-6.26, 0.05, 47.13], [-1.51, 7.36, 45.0], [-5.47, 2.33, 43.18], [-6.26, 0.04, 40.01], [-1.51, 7.36, 38.19], [-2.3, 5.07, 36.06], [-6.26, 0.04, 33.91], [-1.52, 7.35, 32.12], [-1.5, 0.96, 62.16], [-5.46, -4.07, 60.35], [-0.71, 3.25, 58.2], [-1.51, 0.96, 56.07], [-5.47, -4.07, 54.25], [-0.72, 3.24, 51.08], [-4.68, -1.78, 49.26], [-5.47, -4.07, 47.13], [-0.72, 3.25, 45.0], [-4.68, -1.78, 43.18], [-5.47, -4.07, 40.01], [-0.72, 3.25, 38.19], [-1.51, 0.95, 36.07], [-5.48, -4.08, 33.94], [-0.72, 3.22, 32.12]], "largest_force_eV_per_A": 0.036}, "notes_on_the_results": {"warnings": ["Spin–orbit coupling may close or invert Bi₂Te₃'s gap, so its edges may be out by a few tenths of an eV.", "The comparison with measurements had no search of the whole zone, and took every spin–orbit shift from r²SCAN, so it doesn't test how the edges of Bi₂Te₃ are found here."]}, "run_times": ["structure search with the learned potential PET-MAD and D3 (144 atoms): 178 s on 16 vCPUs (AMD EPYC).", "r²SCAN+rVV10 potentials and edges of a bulk crystal in our DFT code, 2 runs (5 to 6 atoms): 7 s each on 16 vCPUs (AMD EPYC).", "HSE06 band edges of a bulk crystal in our DFT code, 2 runs (5 to 6 atoms): 10 s each on 16 vCPUs (AMD EPYC).", "r²SCAN+rVV10 relaxation of a slab in our DFT code, 3 runs (60 to 144 atoms): 20 to 226 s each on 16 vCPUs (AMD EPYC).", "r²SCAN+rVV10 single point of a slab in our DFT code (144 atoms): 210 s on 60 vCPUs (Intel Xeon).", "r²SCAN+rVV10 single point of a slab in our DFT code, 2 runs (60 to 84 atoms): 44 to 59 s each on 16 vCPUs (AMD EPYC).", "HSE06 band edges of WS₂, at listed points and over the zone, in our DFT code (6 atoms): 9 s on 16 vCPUs (AMD EPYC).", "HSE06 band edges of Bi₂Te₃, at listed points and over the zone, in our DFT code (5 atoms): 14 s on 16 vCPUs (AMD EPYC).", "HSE06 band edges of Bi₂Te₃ over the zone, without and with spin–orbit coupling, each started from r²SCAN, in our DFT code (5 atoms): 174 s on 16 vCPUs (Intel Xeon)."]}